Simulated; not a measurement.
{"material": "I-43d Bi₄Si₃O₁₂(110) on P-4m2 InGaP₂(112) [zincblende (110)]", "family": "junctions of semiconductors and insulators", "design": {"substrate": "InGaP2", "film": "Bi4Si3O12", "fit": 1}, "method": "One abrupt interface between two stoichiometric slabs in vacuum, at 0 K, with the film strained to the substrate. Indices are on the axes of each space group's standard setting. Each crystal was relaxed beforehand in r²SCAN+rVV10 in VASP. The learned potential PET-MAD ranked its faces and endings, and with D3 chose the arrangement, and but for magnetic metals and some other magnets set the film's thinning and inner displacements and each slab's far face, which DFT holds as they are. r²SCAN+rVV10 in our DFT code (PAW, 480 eV, dipole correction) relaxed up to 6 Å on each side of the interface, and the same atoms of each slab alone, for up to three pairs of endings. The values are those of the pair with the highest work of separation less the cost of its two cuts, which is the potential's less what the bare slabs gain in DFT. Band edges are those of the unstrained bulk crystals in HSE06, plus any spin–orbit shift, lined up by the atoms' potentials in each slab's middle, and followed to the interface along any field there. The spin–orbit shifts of Bi₄Si₃O₁₂ are HSE06's own, on that build. They're how far the whole zone's edges move, against the mean potential, when the coupling is turned on. The spin–orbit shifts of InGaP₂ are from r²SCAN in VASP.", "check_against_measurements": {"summary": "The valence offsets were compared with published measurements on 103 pairs, whatever face was measured, and the conduction offsets on 40, many of them derived from measured gaps. They were 0.91 and 0.93 eV off (root mean square). Half of the valence offsets were within 0.38 eV, but 19 missed by over 1 eV, and the worst by 3.9 eV. Sorted afterwards, those with a face that is said to be made neutral by a partly filled plane, or with a warning of a field, did no better than predicting no change, and those with a gap of over 6 eV were about 1.2 eV off. The work and the dipole are unchecked. About a fifth of the library was added after this comparison: most of its magnets, ordered alloys and semimetals, every crystal of over 24 atoms, and those with Pr, Nd or a noble gas.", "properties": {"valence offset": {"bar": "missed, with a mean error in a change of 0.92 eV, against a bar of 0.35 and 1.76 for predicting no change", "least_change_taken_as_resolved": "0.95 eV"}, "conduction offset": {"bar": "missed, with a mean error in a change of 0.70 eV, against a bar of 0.35 and 1.42 for predicting no change", "least_change_taken_as_resolved": "0.95 eV"}}}, "warnings": ["InGaP₂ is a small ordered cell, which stands for a crystal whose mixed atoms are usually disordered. Its gap and band edges may differ from a random one's by a few tenths of an eV.", "Only those faces of Bi₄Si₃O₁₂ that have small cells were tried, so it may have one of lower energy.", "Nothing tests how far the two crystals would react in time, or whether this interface could be grown. Other faces, endings or oxygen contents can give very different values."], "caution": "Some of these results are doubtful; see the notes after them.", "substrate": {"formula": "InGaP2", "space_group": "P-4m2", "lattice_lengths_A": [3.985, 3.985, 5.709], "face": "(112)", "cells_in_the_ending": 1, "outer_planes_before_relaxing": "InGaP₂, InGaP₂ at 2.1 Å", "on_the_relaxed_bare_face": "each element's outermost atom lies at a depth of 0.0 Å for P, 0.7 Å for In and 0.8 Å for Ga", "hse06_gap_eV": 1.78, "r2scan_rvv10_gap_without_spin_orbit_coupling_eV": 1.39, "spin_orbit_coupling_included": true, "bare_ionisation_energy_eV": 5.57, "bare_electron_affinity_eV": 3.79}, "film": {"formula": "Bi4Si3O12", "space_group": "I-43d", "lattice_lengths_A": [10.239, 10.239, 10.239], "face": "(110)", "cells_in_the_ending": 1, "outer_planes_before_relaxing": "O, Bi at 0.6 Å, O at 1.1 Å, BiSiO₂ at 1.7 Å (the cut goes through a plane of Bi₂, and leaves it partly filled, with Bi)", "on_the_relaxed_bare_face": "each element's outermost atom lies at a depth of 0.0 Å for O, 0.6 Å for Bi and 1.4 Å for Si", "note": "The lattice lengths are the unstrained crystal's, and the bare levels the strained film's.", "hse06_gap_eV": 4.69, "r2scan_rvv10_gap_without_spin_orbit_coupling_eV": 4.54, "spin_orbit_coupling_included": true, "bare_ionisation_energy_eV": 7.16, "bare_electron_affinity_eV": 2.47}, "fit": "2 cells of Bi₄Si₃O₁₂(110) on 3 of InGaP₂(112), with [001] along [20-1], in 135.6 Å² and 322 atoms; the film is strained by −4.0% and −4.7% in the plane and +2.9% along its normal", "values": {"valence_offset_eV": -2.14, "conduction_offset_eV": 0.77, "work_of_separation_J_per_m2": 0.83, "shortest_distance_across_A": 1.65, "interface_dipole_eV": -0.54, "alignment": "straddling (type I), with the lower conduction edge in InGaP₂ and the higher valence edge in InGaP₂"}, "standard_errors": {}, "definitions": {"valence_offset_eV": "The film's valence edge less the substrate's.", "conduction_offset_eV": "The film's conduction edge less the substrate's.", "work_of_separation_J_per_m2": "The energy to part the interface into two relaxed slabs, with the film still strained.", "shortest_distance_across_A": "The shortest distance between an atom of the substrate and one of the film.", "interface_dipole_eV": "How far joining raises the film's levels against the substrate's, from where a common vacuum level puts them."}, "search": ["the learned potential PET-MAD, with D3's dispersion, relaxed 32 placings, and has a work of separation of 0.83 J/m² for this one", "InGaP₂ ends, before relaxing and in one cell of its face, in InGaP₂, InGaP₂ at 2.1 Å", "Bi₄Si₃O₁₂ ends, before relaxing and in one cell of its face, in O, Bi at 0.6 Å, O at 1.1 Å, BiSiO₂ at 1.7 Å (the cut goes through a plane of Bi₂, and leaves it partly filled, with Bi)", "InGaP₂'s indices are on its ordered cell's axes, and its (112) is the (110) face of its parent zincblende"], "other_endings": [], "bonding": "shortest distance across 1.65 Å (O–P, the film's atom first); contacts within 1.17 times their covalent radii and 0.7 Å of both atoms' shortest: O–P 0.7 per nm² at 1.65 Å, O–Ga 0.7 per nm² at 1.91 Å, O–In 2.9 per nm² at 2.19–2.35 Å, Bi–P 2.2 per nm² at 2.72–2.98 Å, Bi–Ga 0.7 per nm² at 2.76 Å", "structure": {"cell_A": [[5.635, 8.022, 0.0], [-11.27, 8.022, 0.0], [0.0, 0.0, 56.0]], "symbols": "P In Ga P P In Ga P P In Ga P P In Ga P P In Ga P P In Ga P P In Ga P P In Ga P P In Ga P P In Ga P P In Ga P P In Ga P P In Ga P P In Ga P P In Ga P P In Ga P P In Ga P P In Ga P P In Ga P P In Ga P P In Ga P P In Ga P P In Ga P P In Ga P P In Ga P P In Ga P P In Ga P P In Ga P P In Ga P P In Ga P P In Ga P P In Ga P P In Ga P O Bi O Si O O Bi O O Si O O Bi O O Si O O Bi Bi O O Si O O Bi O O Si O O Bi O O Si O O Bi Bi O O Si O O Bi O O Si O O Bi O O Si O O Bi Bi O O Si O O Bi O O Si O O Bi O O Si O O Bi Bi O O Si O O Bi O O Si O O Bi O O Si O Bi O O Bi O Si O O Bi O O Si O O Bi O O Si O O Bi Bi O O Si O O Bi O O Si O O Bi O O Si O O Bi Bi O O Si O O Bi O O Si O O Bi O O Si O O Bi Bi O O Si O O Bi O O Si O O Bi O O Si O O Bi Bi O O Si O O Bi O O Si O O Bi O O Si O Bi O", "substrate_atoms": 132, "positions_from_the_learned_potential_A": [[-1.46, 9.68, 7.57], [-6.01, 11.84, 8.23], [5.23, 7.75, 8.3], [-7.32, 5.89, 7.72], [-9.87, 7.71, 9.79], [-2.82, 9.8, 9.74], [-2.83, 13.81, 9.82], [-4.22, 11.9, 9.97], [-7.05, 5.73, 11.77], [-5.65, 15.86, 11.89], [-5.65, 11.82, 11.89], [-1.45, 9.91, 11.92], [-4.23, 11.76, 13.78], [-2.82, 13.86, 13.87], [-2.82, 9.84, 13.87], [-9.86, 7.92, 13.95], [-1.41, 9.78, 15.79], [-5.64, 11.88, 15.87], [-5.64, 15.89, 15.87], [-7.04, 5.95, 15.96], [-9.86, 7.8, 17.79], [-2.82, 9.9, 17.88], [-2.82, 13.91, 17.88], [-4.23, 11.99, 17.96], [-7.04, 5.83, 19.8], [-5.64, 15.94, 19.88], [-5.64, 11.93, 19.88], [-1.41, 10.01, 19.97], [-4.23, 11.87, 21.8], [-2.82, 13.96, 21.89], [-2.82, 9.95, 21.89], [-4.23, 8.03, 21.97], [-1.43, 9.83, 23.82], [-5.75, 11.95, 23.79], [-11.23, 8.02, 23.95], [-7.01, 6.06, 23.92], [-9.92, 7.91, 25.96], [-2.85, 9.94, 25.93], [-2.91, 14.03, 25.71], [-4.19, 12.06, 25.7], [-7.35, 5.76, 27.68], [-5.96, 7.87, 28.07], [-5.48, 12.01, 27.64], [-1.43, 10.28, 28.02], [-7.09, 9.68, 7.57], [-0.38, 3.82, 8.23], [-0.4, 7.75, 8.3], [3.95, 5.89, 7.72], [1.4, 7.71, 9.79], [-8.45, 9.8, 9.74], [2.81, 5.79, 9.82], [1.41, 3.87, 9.97], [-7.05, 13.75, 11.77], [-0.02, 7.84, 11.89], [-0.02, 3.8, 11.89], [-7.09, 9.91, 11.92], [1.41, 3.74, 13.78], [2.82, 5.83, 13.87], [-8.45, 9.84, 13.87], [1.41, 7.92, 13.95], [-7.04, 9.78, 15.79], [-0.0, 3.85, 15.87], [0.0, 7.86, 15.87], [-7.04, 13.97, 15.96], [1.41, 7.8, 17.79], [-8.45, 9.9, 17.88], [2.82, 5.89, 17.88], [1.41, 3.97, 17.96], [-7.04, 13.85, 19.8], [-0.0, 7.92, 19.88], [-0.0, 3.91, 19.88], [-7.04, 10.01, 19.97], [1.41, 3.85, 21.8], [2.82, 5.94, 21.89], [-8.45, 9.95, 21.89], [-9.86, 8.03, 21.97], [-7.09, 9.84, 23.82], [-0.0, 3.95, 23.86], [0.04, 7.97, 23.96], [4.24, 6.11, 23.99], [1.36, 7.92, 26.01], [-8.33, 9.91, 26.04], [2.86, 6.09, 25.93], [1.63, 4.07, 25.85], [-6.94, 13.91, 27.83], [-11.13, 8.03, 28.35], [-0.19, 4.02, 27.21], [-6.91, 10.2, 28.12], [-1.46, 1.66, 7.57], [-0.38, 11.84, 8.23], [-6.04, 7.75, 8.3], [-1.68, 5.89, 7.72], [-4.23, 7.71, 9.79], [2.82, 9.8, 9.74], [-2.83, 5.79, 9.82], [-4.22, 3.87, 9.97], [-1.42, 5.73, 11.77], [-5.65, 7.84, 11.89], [-0.02, 11.82, 11.89], [-1.45, 1.89, 11.92], [-4.23, 3.74, 13.78], [-2.82, 5.83, 13.87], [2.82, 9.84, 13.87], [-4.23, 7.92, 13.95], [-1.41, 1.76, 15.79], [0.0, 11.88, 15.87], [-5.64, 7.86, 15.87], [-1.41, 5.95, 15.96], [-4.23, 7.8, 17.79], [2.82, 9.9, 17.88], [-2.82, 5.89, 17.88], [-4.23, 3.97, 17.96], [-1.41, 5.83, 19.8], [-5.64, 7.92, 19.88], [-0.0, 11.93, 19.88], [-1.41, 1.99, 19.97], [-4.23, 3.85, 21.8], [-2.82, 5.94, 21.89], [2.82, 9.95, 21.89], [1.41, 8.03, 21.97], [-1.43, 1.86, 23.83], [-0.04, 11.93, 23.86], [-5.61, 7.98, 23.92], [-1.39, 6.07, 23.96], [-4.34, 7.87, 25.96], [2.89, 9.94, 26.01], [-2.91, 6.0, 25.78], [-4.16, 4.02, 25.84], [-1.59, 5.81, 27.7], [-0.38, 7.99, 28.02], [-5.69, 4.13, 27.58], [-1.22, 2.16, 28.02], [-1.54, 2.64, 48.43], [-5.19, 12.87, 47.84], [-4.27, 14.7, 47.55], [-0.43, 2.66, 47.26], [1.15, 2.6, 47.45], [-3.58, 12.2, 46.68], [2.74, 8.55, 46.93], [-7.42, 7.29, 46.95], [2.82, 4.77, 46.44], [-8.89, 7.13, 46.37], [-0.9, 1.59, 46.09], [-9.45, 8.55, 45.79], [-8.85, 10.68, 45.8], [-5.93, 13.07, 45.76], [3.82, 7.18, 45.75], [3.8, 5.56, 45.46], [1.92, 9.34, 45.1], [-3.28, 14.29, 44.96], [-4.18, 12.39, 44.41], [-0.08, 0.35, 44.47], [0.9, 2.35, 43.99], [3.39, 5.45, 43.88], [2.43, 9.76, 43.59], [-6.2, 11.34, 43.41], [-1.65, 1.39, 43.33], [-7.1, 6.7, 43.32], [-2.28, 12.73, 43.03], [-5.05, 13.69, 42.81], [1.07, 3.25, 42.62], [1.61, 8.95, 42.45], [-8.66, 11.23, 42.18], [-7.09, 12.67, 41.95], [-11.05, 8.07, 41.91], [-8.65, 7.13, 41.85], [-4.56, 14.74, 41.68], [2.31, 6.1, 41.36], [0.22, 2.8, 41.31], [-1.2, 1.24, 40.79], [-8.25, 9.26, 40.75], [1.63, 10.82, 40.23], [-4.74, 14.12, 40.18], [2.48, 6.72, 39.86], [4.03, 7.13, 39.69], [1.63, 8.08, 39.62], [-2.86, 12.67, 39.59], [-1.62, 3.21, 39.36], [0.2, 0.93, 39.1], [-3.16, 3.24, 38.91], [-6.45, 5.67, 38.72], [-6.52, 12.72, 38.46], [-5.7, 14.69, 38.23], [-8.68, 9.4, 38.21], [-1.91, 11.36, 38.14], [1.03, 1.74, 37.96], [-3.71, 13.4, 37.64], [2.34, 10.33, 37.58], [-7.1, 8.46, 37.07], [-5.69, 4.44, 37.02], [3.75, 6.32, 36.51], [0.52, 1.37, 36.46], [-3.19, 13.77, 36.14], [-8.96, 7.35, 35.97], [-7.27, 5.4, 35.9], [-1.47, 2.66, 35.86], [3.34, 8.71, 35.64], [-7.76, 9.6, 35.29], [3.9, 7.24, 35.2], [-3.94, 12.99, 34.94], [-5.85, 15.26, 34.66], [-9.92, 8.69, 34.53], [-8.29, 11.94, 34.4], [-3.14, 3.25, 34.44], [1.04, 10.68, 34.15], [-0.64, 2.02, 33.92], [3.02, 6.7, 33.94], [-7.01, 5.24, 33.48], [-5.24, 13.29, 33.02], [-9.59, 7.05, 32.29], [0.94, 10.02, 32.65], [-0.53, 2.72, 32.44], [1.09, 2.85, 32.26], [-3.52, 12.16, 32.33], [2.98, 8.38, 32.35], [-7.82, 8.25, 30.7], [2.85, 4.76, 31.58], [-9.35, 7.62, 30.78], [-1.37, 1.96, 31.31], [-10.19, 8.92, 30.2], [-8.64, 10.55, 30.76], [-5.92, 12.78, 30.85], [4.12, 7.11, 31.09], [-7.31, 13.58, 30.69], [-4.1, 14.6, 29.59], [-3.41, 12.54, 29.39], [3.39, 5.48, 29.12], [-4.36, 10.66, 48.43], [-2.37, 4.85, 47.84], [-1.46, 6.68, 47.55], [-3.25, 10.68, 47.26], [-1.67, 10.62, 47.45], [-0.76, 4.18, 46.68], [-5.71, 8.55, 46.93], [1.04, 7.29, 46.95], [-5.63, 4.77, 46.44], [-0.44, 7.13, 46.37], [-3.72, 9.61, 46.09], [-0.99, 8.55, 45.79], [-0.4, 10.68, 45.8], [-3.11, 5.05, 45.76], [-4.63, 7.18, 45.75], [-4.66, 5.56, 45.46], [-6.53, 9.34, 45.1], [-0.46, 6.27, 44.96], [-1.36, 4.37, 44.41], [-2.9, 8.38, 44.47], [-1.92, 10.37, 43.99], [-5.06, 5.45, 43.88], [-6.02, 9.76, 43.59], [-3.38, 3.32, 43.41], [-4.46, 9.42, 43.33], [1.35, 6.7, 43.32], [0.54, 4.71, 43.03], [-2.23, 5.67, 42.81], [-1.74, 11.27, 42.62], [-6.84, 8.95, 42.45], [-0.21, 11.23, 42.18], [-4.27, 4.65, 41.95], [-2.59, 8.07, 41.91], [-0.2, 7.13, 41.85], [-1.75, 6.72, 41.68], [-6.14, 6.1, 41.36], [-2.6, 10.82, 41.31], [-4.02, 9.26, 40.79], [0.21, 9.26, 40.75], [-6.82, 10.82, 40.23], [-1.92, 6.1, 40.18], [-5.98, 6.72, 39.86], [-4.43, 7.13, 39.69], [-6.82, 8.08, 39.62], [-0.04, 4.65, 39.59], [-4.44, 11.23, 39.36], [-2.61, 8.95, 39.1], [-5.98, 11.26, 38.91], [2.0, 5.67, 38.72], [-3.7, 4.69, 38.46], [-2.88, 6.67, 38.23], [-0.23, 9.4, 38.21], [0.91, 3.34, 38.14], [-1.78, 9.76, 37.96], [-0.89, 5.38, 37.64], [-6.11, 10.33, 37.58], [1.35, 8.46, 37.07], [2.77, 4.44, 37.02], [-4.7, 6.32, 36.51], [-2.3, 9.39, 36.46], [-0.38, 5.75, 36.14], [-0.51, 7.35, 35.97], [1.18, 5.4, 35.9], [-4.29, 10.68, 35.86], [-5.11, 8.71, 35.64], [0.64, 9.62, 35.31], [-4.59, 7.26, 35.2], [-1.21, 4.97, 35.0], [-3.04, 7.26, 34.73], [-1.43, 8.7, 34.49], [-0.11, 11.83, 34.29], [-5.78, 11.18, 34.3], [-7.31, 10.68, 34.16], [-3.31, 10.08, 33.98], [-5.44, 6.72, 33.92], [1.55, 5.12, 33.35], [-2.63, 5.42, 33.36], [-1.25, 7.02, 32.51], [-7.48, 9.99, 32.66], [-3.42, 10.54, 32.42], [-1.95, 10.12, 31.87], [-1.11, 4.23, 32.37], [-5.98, 8.33, 31.94], [1.29, 7.05, 31.92], [-5.95, 4.99, 31.48], [-0.19, 6.98, 31.26], [-4.59, 9.85, 31.54], [-0.25, 8.28, 30.23], [-0.25, 10.46, 30.79], [-3.38, 5.63, 31.05], [-5.27, 7.15, 30.0], [-4.88, 5.61, 30.4], [-0.27, 5.68, 30.3], [-1.9, 4.32, 30.04], [-4.75, 4.54, 29.17]], "relaxed_positions_A": [[-1.46, 9.68, 7.57], [-6.01, 11.84, 8.23], [5.23, 7.75, 8.3], [-7.32, 5.89, 7.72], [-9.87, 7.71, 9.79], [-2.82, 9.8, 9.74], [-2.83, 13.81, 9.82], [-4.22, 11.9, 9.97], [-7.05, 5.73, 11.77], [-5.65, 15.86, 11.89], [-5.65, 11.82, 11.89], [-1.45, 9.91, 11.92], [-4.23, 11.76, 13.78], [-2.82, 13.86, 13.87], [-2.82, 9.84, 13.87], [-9.86, 7.92, 13.95], [-1.41, 9.78, 15.79], [-5.64, 11.88, 15.87], [-5.64, 15.89, 15.87], [-7.04, 5.95, 15.96], [-9.86, 7.8, 17.79], [-2.82, 9.9, 17.88], [-2.82, 13.91, 17.88], [-4.23, 11.99, 17.96], [-7.04, 5.83, 19.8], [-5.64, 15.94, 19.88], [-5.64, 11.93, 19.88], [-1.41, 10.01, 19.97], [-4.23, 11.87, 21.8], [-2.82, 13.96, 21.89], [-2.82, 9.95, 21.89], [-4.23, 8.03, 21.97], [-1.43, 9.83, 23.83], [-5.75, 11.96, 23.79], [-11.23, 8.02, 23.95], [-7.0, 6.06, 23.93], [-9.92, 7.91, 25.97], [-2.86, 9.96, 25.92], [-2.9, 14.03, 25.71], [-4.21, 12.07, 25.71], [-7.35, 5.77, 27.69], [-5.96, 7.87, 28.04], [-5.44, 12.02, 27.67], [-1.44, 10.29, 28.04], [-7.09, 9.68, 7.57], [-0.38, 3.82, 8.23], [-0.4, 7.75, 8.3], [3.95, 5.89, 7.72], [1.4, 7.71, 9.79], [-8.45, 9.8, 9.74], [2.81, 5.79, 9.82], [1.41, 3.87, 9.97], [-7.05, 13.75, 11.77], [-0.02, 7.84, 11.89], [-0.02, 3.8, 11.89], [-7.09, 9.91, 11.92], [1.41, 3.74, 13.78], [2.82, 5.83, 13.87], [-8.45, 9.84, 13.87], [1.41, 7.92, 13.95], [-7.04, 9.78, 15.79], [0.0, 3.85, 15.87], [0.0, 7.86, 15.87], [-7.04, 13.97, 15.96], [1.41, 7.8, 17.79], [-8.45, 9.9, 17.88], [2.82, 5.89, 17.88], [1.41, 3.97, 17.96], [-7.04, 13.85, 19.8], [0.0, 7.92, 19.88], [0.0, 3.91, 19.88], [-7.04, 10.01, 19.97], [1.41, 3.85, 21.8], [2.82, 5.94, 21.89], [-8.45, 9.95, 21.89], [-9.86, 8.03, 21.97], [-7.09, 9.84, 23.83], [0.01, 3.94, 23.88], [0.05, 7.98, 23.95], [4.24, 6.12, 23.99], [1.36, 7.92, 26.03], [-8.32, 9.89, 26.06], [2.88, 6.09, 25.94], [1.65, 4.07, 25.87], [-6.94, 13.89, 27.84], [-11.12, 8.0, 28.35], [-0.18, 4.01, 27.21], [-6.89, 10.2, 28.15], [-1.46, 1.66, 7.57], [-0.38, 11.84, 8.23], [-6.04, 7.75, 8.3], [-1.68, 5.89, 7.72], [-4.23, 7.71, 9.79], [2.82, 9.8, 9.74], [-2.83, 5.79, 9.82], [-4.22, 3.87, 9.97], [-1.42, 5.73, 11.77], [-5.65, 7.84, 11.89], [-0.02, 11.82, 11.89], [-1.45, 1.89, 11.92], [-4.23, 3.74, 13.78], [-2.82, 5.83, 13.87], [2.82, 9.84, 13.87], [-4.23, 7.92, 13.95], [-1.41, 1.76, 15.79], [0.0, 11.88, 15.87], [-5.64, 7.86, 15.87], [-1.41, 5.95, 15.96], [-4.23, 7.8, 17.79], [2.82, 9.9, 17.88], [-2.82, 5.89, 17.88], [-4.23, 3.97, 17.96], [-1.41, 5.83, 19.8], [-5.64, 7.92, 19.88], [0.0, 11.93, 19.88], [-1.41, 1.99, 19.97], [-4.23, 3.85, 21.8], [-2.82, 5.94, 21.89], [2.82, 9.95, 21.89], [1.41, 8.03, 21.97], [-1.43, 1.86, 23.83], [-0.04, 11.93, 23.86], [-5.62, 7.99, 23.92], [-1.37, 6.06, 23.96], [-4.33, 7.88, 25.96], [2.9, 9.95, 26.01], [-2.92, 6.0, 25.76], [-4.16, 4.02, 25.86], [-1.59, 5.81, 27.69], [-0.37, 7.99, 28.01], [-5.7, 4.14, 27.59], [-1.22, 2.15, 28.06], [-1.56, 2.64, 48.43], [-5.2, 12.88, 47.84], [-4.29, 14.7, 47.55], [-0.45, 2.66, 47.26], [1.14, 2.6, 47.45], [-3.59, 12.2, 46.68], [2.73, 8.55, 46.93], [-7.43, 7.29, 46.94], [2.81, 4.77, 46.44], [-8.91, 7.13, 46.37], [-0.92, 1.59, 46.09], [-9.46, 8.55, 45.79], [-8.86, 10.68, 45.8], [-5.94, 13.07, 45.75], [3.81, 7.18, 45.75], [3.78, 5.56, 45.46], [1.91, 9.34, 45.1], [-3.29, 14.29, 44.96], [-4.19, 12.39, 44.41], [-0.09, 0.35, 44.47], [0.89, 2.35, 43.99], [3.38, 5.45, 43.88], [2.42, 9.76, 43.59], [-6.21, 11.34, 43.41], [-1.66, 1.4, 43.33], [-7.12, 6.7, 43.32], [-2.29, 12.73, 43.03], [-5.06, 13.69, 42.81], [1.06, 3.25, 42.62], [1.6, 8.95, 42.45], [-8.68, 11.23, 42.18], [-7.1, 12.67, 41.95], [-11.06, 8.07, 41.91], [-8.66, 7.13, 41.85], [-4.58, 14.74, 41.68], [2.3, 6.1, 41.36], [0.21, 2.8, 41.31], [-1.22, 1.24, 40.79], [-8.26, 9.26, 40.75], [1.62, 10.82, 40.23], [-4.75, 14.12, 40.18], [2.46, 6.72, 39.86], [4.01, 7.13, 39.68], [1.62, 8.08, 39.62], [-2.87, 12.67, 39.59], [-1.63, 3.21, 39.36], [0.19, 0.93, 39.1], [-3.18, 3.24, 38.91], [-6.47, 5.67, 38.72], [-6.53, 12.72, 38.46], [-5.71, 14.69, 38.23], [-8.69, 9.4, 38.2], [-1.93, 11.36, 38.14], [1.02, 1.74, 37.96], [-3.72, 13.4, 37.64], [2.33, 10.33, 37.58], [-7.11, 8.46, 37.07], [-5.7, 4.45, 37.02], [3.74, 6.32, 36.51], [0.51, 1.37, 36.46], [-3.21, 13.77, 36.13], [-8.98, 7.35, 35.96], [-7.29, 5.4, 35.89], [-1.48, 2.66, 35.86], [3.33, 8.71, 35.64], [-7.78, 9.61, 35.32], [3.89, 7.24, 35.2], [-3.97, 12.99, 34.97], [-5.86, 15.26, 34.66], [-9.94, 8.69, 34.51], [-8.31, 11.93, 34.42], [-3.13, 3.21, 34.44], [1.03, 10.66, 34.16], [-0.62, 2.03, 33.94], [3.01, 6.69, 33.94], [-7.0, 5.23, 33.46], [-5.25, 13.29, 33.0], [-9.61, 7.04, 32.3], [0.89, 9.97, 32.69], [-0.54, 2.72, 32.44], [1.08, 2.85, 32.26], [-3.54, 12.16, 32.38], [2.97, 8.38, 32.35], [-7.82, 8.25, 30.74], [2.87, 4.76, 31.6], [-9.35, 7.61, 30.79], [-1.39, 1.95, 31.34], [-10.2, 8.92, 30.24], [-8.64, 10.54, 30.76], [-5.92, 12.8, 30.86], [4.12, 7.12, 31.09], [-7.32, 13.59, 30.69], [-4.08, 14.61, 29.59], [-3.38, 12.53, 29.44], [3.38, 5.46, 29.12], [-4.37, 10.66, 48.43], [-2.39, 4.85, 47.84], [-1.47, 6.68, 47.55], [-3.26, 10.68, 47.26], [-1.68, 10.62, 47.45], [-0.77, 4.18, 46.68], [-5.72, 8.55, 46.93], [1.02, 7.29, 46.94], [-5.64, 4.77, 46.44], [-0.45, 7.13, 46.37], [-3.73, 9.61, 46.09], [-1.01, 8.55, 45.79], [-0.41, 10.68, 45.8], [-3.12, 5.05, 45.75], [-4.65, 7.18, 45.75], [-4.67, 5.56, 45.46], [-6.55, 9.34, 45.1], [-0.48, 6.27, 44.96], [-1.37, 4.37, 44.41], [-2.91, 8.38, 44.47], [-1.93, 10.37, 43.99], [-5.08, 5.45, 43.88], [-6.04, 9.76, 43.59], [-3.39, 3.32, 43.41], [-4.48, 9.42, 43.33], [1.34, 6.7, 43.32], [0.53, 4.71, 43.03], [-2.25, 5.67, 42.81], [-1.76, 11.27, 42.62], [-6.86, 8.95, 42.45], [-0.22, 11.23, 42.18], [-4.28, 4.65, 41.95], [-2.61, 8.07, 41.91], [-0.21, 7.13, 41.85], [-1.76, 6.72, 41.68], [-6.16, 6.1, 41.36], [-2.61, 10.82, 41.31], [-4.03, 9.26, 40.79], [0.19, 9.26, 40.75], [-6.84, 10.82, 40.23], [-1.93, 6.1, 40.18], [-5.99, 6.72, 39.86], [-4.44, 7.13, 39.68], [-6.84, 8.08, 39.62], [-0.05, 4.65, 39.59], [-4.45, 11.23, 39.36], [-2.63, 8.95, 39.1], [-6.0, 11.26, 38.91], [1.99, 5.67, 38.72], [-3.72, 4.7, 38.46], [-2.89, 6.67, 38.23], [-0.24, 9.4, 38.2], [0.89, 3.34, 38.14], [-1.8, 9.76, 37.96], [-0.9, 5.38, 37.64], [-6.12, 10.33, 37.58], [1.34, 8.46, 37.07], [2.75, 4.45, 37.02], [-4.71, 6.32, 36.51], [-2.31, 9.39, 36.46], [-0.39, 5.75, 36.13], [-0.52, 7.35, 35.96], [1.17, 5.4, 35.89], [-4.3, 10.68, 35.86], [-5.12, 8.71, 35.64], [0.61, 9.64, 35.36], [-4.6, 7.26, 35.19], [-1.24, 4.96, 35.02], [-3.05, 7.26, 34.73], [-1.44, 8.7, 34.47], [-0.09, 11.84, 34.32], [-5.8, 11.17, 34.32], [-7.33, 10.68, 34.18], [-3.35, 10.05, 33.98], [-5.46, 6.72, 33.92], [1.54, 5.11, 33.31], [-2.63, 5.4, 33.34], [-1.24, 7.01, 32.54], [-7.49, 9.99, 32.68], [-3.43, 10.54, 32.43], [-1.94, 10.14, 31.91], [-1.08, 4.25, 32.41], [-5.97, 8.34, 31.94], [1.3, 7.05, 31.9], [-5.94, 5.0, 31.5], [-0.2, 6.98, 31.27], [-4.58, 9.86, 31.52], [-0.28, 8.28, 30.24], [-0.27, 10.45, 30.78], [-3.39, 5.7, 31.07], [-5.29, 7.17, 30.01], [-4.88, 5.63, 30.41], [-0.29, 5.67, 30.33], [-1.96, 4.37, 29.98], [-4.74, 4.57, 29.18]], "largest_force_eV_per_A": 0.069}, "notes_on_the_results": {"warnings": ["Bi₄Si₃O₁₂'s bare levels, and so the dipole, are those of its partly filled plane, and may be far from a real surface's. So may the line-up, where the crystals hardly bond.", "The joined cell has rearranged, moving an atom of O in Bi₄Si₃O₁₂ by 1.7 Å, and another search could end elsewhere.", "The crystals have begun to react or mix, and the values include that. These atoms have lost at least half of their shortest bonds to their own crystal, and are bonded to the other: 1 Bi of Bi₄Si₃O₁₂ (from O to P).", "Alone, the slab of Bi₄Si₃O₁₂ has rearranged, moving an atom of O by 1.2 Å. Its bare levels are that slab's, and the work is measured against it.", "The comparison with measurements had no search of the whole zone, and took every spin–orbit shift from r²SCAN, so it doesn't test how the edges of Bi₄Si₃O₁₂ are found here."]}, "run_times": ["structure search with the learned potential PET-MAD and D3 (322 atoms): 1,530 s on 16 vCPUs (AMD EPYC).", "r²SCAN+rVV10 potentials and edges of a bulk crystal in our DFT code, 2 runs (4 to 38 atoms): 5 to 25 s each on 16 vCPUs (AMD EPYC).", "HSE06 band edges of a bulk crystal in our DFT code (4 atoms): 8 s on 16 vCPUs (AMD EPYC).", "HSE06 band edges of a bulk crystal in our DFT code (38 atoms): 42 s on 60 vCPUs (AMD EPYC).", "r²SCAN+rVV10 relaxation of a slab in our DFT code, 3 runs (132 to 322 atoms): 143 to 2,004 s each on 16 vCPUs (AMD EPYC).", "r²SCAN+rVV10 single point of a slab in our DFT code, 3 runs (132 to 322 atoms): 71 to 390 s each on 16 vCPUs (AMD EPYC).", "HSE06 band edges of InGaP₂, at listed points and over the zone, in our DFT code (4 atoms): 10 s on 16 vCPUs (Intel Xeon).", "HSE06 band edges of Bi₄Si₃O₁₂, at listed points and over the zone, in our DFT code (38 atoms): 83 s on 16 vCPUs (Intel Xeon).", "HSE06 band edges of Bi₄Si₃O₁₂ over the zone, without and with spin–orbit coupling, each started from r²SCAN, in our DFT code (38 atoms): 3,776 s on 16 vCPUs (Intel Xeon)."]}